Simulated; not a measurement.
{"formula": "U2AsON", "space_group": "P3m1", "property": "Bader charges", "method": {"name": "r²SCAN, with Bader's analysis of the density", "program": "our DFT code", "known_error": "In our tests on over 100 crystals, our DFT code's and VASP's mean charges of an element differed by 0.01 e in the median, and by about 0.3 e at most, in perchlorates, where our DFT code's match a calculation with all the electrons."}, "notes": ["A Bader charge is not an oxidation state: in a salt it's usually smaller, and in an alloy it also counts how the atoms share the space.", "Our own script averages the atoms' charges, and gives any maximum of the density on a bond between two like atoms of a non-metal or metalloid to those atoms.", "Electrons between the atoms, as in an electride, count as an atom's unless the density has a maximum there.", "The values leave out spin–orbit coupling.", "The remaining notes are on the crystal's structure and ground state.", "A partly filled 5f shell has several states in r²SCAN, and a calculation can end in one that is up to 0.1 eV per atom above the lowest, with another gap and another ranking of the magnetic orders. In our tests, r²SCAN's volumes for metals with moments on uranium ran from 4% too small to 7% too large.", "DFT can miss strong correlation in the 5f bands of uranium, so the real states at the Fermi level may be quite different.", "r²SCAN can give a metal moments that are too large, or that the real one lacks, and can choose the wrong order."], "caution": "The crystal's structure or ground state is in some doubt; see the notes after the results.", "structure": {"cell": {"a": 3.893, "c": 6.777}, "sites": [["U", "1a", 0, 0, 0], ["U", "1b", "1/3", "2/3", 0.4297], ["As", "1c", "2/3", "1/3", 0.7131], ["O", "1a", 0, 0, 0.3455], ["N", "1b", "1/3", "2/3", 0.0969]], "relaxed_in": "r²SCAN", "starting_structure": "a guess, made by putting other elements into another crystal's structure, and relaxing or resizing it with learned potentials"}, "values": {"mean_charges_e": {"U": 2.12, "As": -1.34, "O": -1.3, "N": -1.59}, "mean_basin_volumes_Å3": {"U": 18.6, "As": 26.4, "O": 11.6, "N": 13.8}}, "ground_state": {"method": "r²SCAN", "program": "our DFT code", "energy_above_hull_meV_per_atom": 7, "magnetic_order": "ferromagnetic"}, "notes_on_the_results": {"notes": ["The remaining notes are on the crystal's structure and ground state.", "The ground state's moments on uranium are the spins alone, without the orbital moments that spin–orbit coupling brings. The real moments on uranium, and their order, may be quite different, and in many such metals they vanish.", "A distortion to a lower symmetry strains the crystal by up to 0.5% and shifts atoms by up to 0.03 Å, which is averaged out in the structure that is given."]}, "run_times": {"this_property": ["Our DFT code, r²SCAN single point with Bader charges (5 atoms, 1,024 k-points, spin-polarised): 2.6 min on 16 vCPUs (AMD EPYC)."]}}